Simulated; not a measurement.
{"formula": "YIrSbO", "space_group": "P4/nmm", "property": "orbital make-up of the electronic states", "method": {"name": "r²SCAN, with Löwdin's projections of the states", "program": "our DFT code", "known_error": "In our tests on 61 crystals, our DFT code and VASP agreed within 0.05 eV on a centre and 1 point on a share nine times in ten, but another choice of orbitals often changes a share by 10 to 60% of itself, and typically moves a centre by 0.1 eV, or by 0.3 for an early metal's d and 0.7 for a metal's p."}, "notes": ["Our DFT code projects the states on free atoms' orbitals, made orthogonal by Löwdin's method, and our own script averages over energy, so counts and shares are approximate.", "A shell's centre is the mean energy of the middle 80% of its filled states, over all its element's atoms, and its marks are the means around their 10% and 90% points. Its count includes its share of the bonds, so a formally empty shell has one too.", "What a shell has below the lowest energy that is counted, as in the 2s bands of N, O and F, is left out, so its count can be short.", "Energies are from the Fermi level, and states are counted down to −12 eV, or −17 for Sb 5s. A shell may have gaps between its marks, so its centre is a mean and needn't be a level. Weight in a distant band can pull a mark far out, and the centre too.", "Densities of states are of both spins, and are converged to about 5%, except beside narrow peaks and in dips. Those at the Fermi level are averaged over about 0.1 eV, so beside a steep edge they take in its tail.", "The rest of the states lies in shells that aren't named, such as most elements' outer s, or in no orbital, as between the atoms. Most metals' empty p shells aren't projected on, so their neighbours' counts and shares take in part of that weight.", "The d shell of Y is wide enough to take in part of the neighbours' states, so its weight in the filled states and at the Fermi level can be too high.", "These states are calculated without spin–orbit coupling, which would split Ir 5d and Sb 5p."], "values": {"filled_shells": {"Y 4d": {"electrons_per_atom": 1.4, "centre_eV": -5.25, "lower_mark_eV": -7.8, "upper_mark_eV": -1.7}, "Ir 5d": {"electrons_per_atom": 8.2, "centre_eV": -3.42, "lower_mark_eV": -5.9, "upper_mark_eV": -1.5}, "Sb 5s": {"electrons_per_atom": 1.6, "centre_eV": -10.75, "lower_mark_eV": -12.0, "upper_mark_eV": -5.2}, "Sb 5p": {"electrons_per_atom": 3.4, "centre_eV": -4.51, "lower_mark_eV": -6.6, "upper_mark_eV": -1.5}, "O 2p": {"electrons_per_atom": 4.9, "centre_eV": -5.31, "lower_mark_eV": -6.4, "upper_mark_eV": -4.1}}, "states_at_the_fermi_level_per_eV_per_atom": 0.31, "mean_states_per_eV_per_atom_in_ranges_from_the_fermi_level": {"−1.5 to 0 eV": 0.22, "−0.3 to 0 eV": 0.25, "0 to 0.3 eV": 0.39, "0 to 1.5 eV": 0.47}, "shares_at_the_fermi_level_percent": {"Ir 5d": 32, "Sb 5p": 32, "Y 4d": 14, "O 2p": 4, "Sb 5s": 1, "the rest": 18}, "states_at_the_fermi_level_per_eV_per_atom_of_its_element": {"Y 4d": 0.17, "Ir 5d": 0.4, "Sb 5s": 0.007, "Sb 5p": 0.39, "O 2p": 0.046}}, "structure": {"origin_choice": 2, "cell": {"a": 4.107, "c": 8.704}, "sites": [["Y", "2c", 0.25, 0.25, 0.3844], ["Ir", "2a", 0.75, 0.25, 0], ["Sb", "2c", 0.25, 0.25, 0.8181], ["O", "2b", 0.75, 0.25, 0.5]], "relaxed_in": "r²SCAN", "starting_structure": "a guess, made by putting other elements into a known structure and scaling its cell"}, "ground_state": {"method": "r²SCAN", "program": "our DFT code", "energy_above_hull_meV_per_atom": 154, "magnetic_order": "none"}, "notes_on_the_results": {"notes": ["Within 1.5 eV of the Fermi level the density of states, per eV and atom and averaged over about 0.1 eV, is highest (0.93) at +0.80 eV. It stays above half of that from +0.63 to +1.13 eV. Within 1.5 eV of the Fermi level it is lowest (0.15) at −0.75 eV."]}, "run_times": {"this_property": ["Our DFT code, r²SCAN single point with density of states (8 atoms, 324 k-points, 2,048-point k-mesh for the density of states): 19 s on 16 vCPUs (Intel Xeon)."]}}